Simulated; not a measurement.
{"material": "Fm-3m PbF₂(110) on Fd-3m Co₃O₄(110)", "family": "junctions of semiconductors and insulators", "design": {"substrate": "Co3O4", "film": "PbF2", "fit": 1}, "method": "One abrupt interface between two stoichiometric slabs in vacuum, at 0 K, with the film strained to the substrate. Indices are on the axes of each space group's standard setting. Each crystal was relaxed beforehand in r²SCAN+rVV10 in VASP. The learned potential PET-MAD ranked its faces and endings, and with D3 chose the arrangement, and but for magnetic metals and some other magnets set the film's thinning and inner displacements and each slab's far face, which DFT holds as they are. r²SCAN+rVV10 in our DFT code (PAW, 480 eV, dipole correction) relaxed up to 6 Å on each side of the interface, and the same atoms of each slab alone, for up to three pairs of endings. The values are those of the pair with the highest work of separation less the cost of its two cuts, which is the potential's less what the bare slabs gain in DFT. Band edges are those of the unstrained bulk crystals in HSE06, plus any spin–orbit shift, lined up by the atoms' potentials in each slab's middle, and followed to the interface along any field there. The spin–orbit shifts of PbF₂ are HSE06's own, on that build. They're how far the whole zone's edges move, against the mean potential, when the coupling is turned on.", "check_against_measurements": {"summary": "The valence offsets were compared with published measurements on 103 pairs, whatever face was measured, and the conduction offsets on 40, many of them derived from measured gaps. They were 0.91 and 0.93 eV off (root mean square). Half of the valence offsets were within 0.38 eV, but 19 missed by over 1 eV, and the worst by 3.9 eV. Sorted afterwards, those with a face that is said to be made neutral by a partly filled plane, or with a warning of a field, did no better than predicting no change, and those with a gap of over 6 eV were about 1.2 eV off. The work and the dipole are unchecked. About a fifth of the library was added after this comparison: most of its magnets, ordered alloys and semimetals, every crystal of over 24 atoms, and those with Pr, Nd or a noble gas.", "properties": {"valence offset": {"bar": "missed, with a mean error in a change of 0.92 eV, against a bar of 0.35 and 1.76 for predicting no change", "least_change_taken_as_resolved": "0.95 eV"}, "conduction offset": {"bar": "missed, with a mean error in a change of 0.70 eV, against a bar of 0.35 and 1.42 for predicting no change", "least_change_taken_as_resolved": "0.95 eV"}}}, "known_limit": "Our DFT code often warns that a k-mesh, which is shifted off Γ, lacks the crystal's symmetry. For 107 bulk crystals with that warning, the HSE06 gaps were within 0.1 eV of VASP's. Its effect on the slabs is untested.", "warnings": ["HSE06 can miss a magnet's gap by over 1 eV. It makes those of iron(III)'s and chromium(III)'s oxides too wide, and those of manganese(II)'s compounds too narrow.", "Nothing tests how far the two crystals would react in time, or whether this interface could be grown. Other faces, endings or oxygen contents can give very different values."], "caution": "Some of these results are doubtful; see the notes after them.", "substrate": {"formula": "Co3O4", "space_group": "Fd-3m", "lattice_lengths_A": [8.024, 8.024, 8.024], "face": "(110)", "cells_in_the_ending": 1, "outer_planes_before_relaxing": "CoO₂, Co₄O₄ at 1.6 Å, Co₂O₄ at 3.0 Å (the cut goes through a plane of Co₂O₄, and leaves it partly filled, with CoO₂)", "on_the_relaxed_bare_face": "each element's outermost atom lies at a depth of 0.0 Å for O and 0.2 Å for Co", "space_group_note": "The group is that without the spins. The cell was relaxed in a magnetic order of lower symmetry.", "hse06_gap_eV": 3.2, "r2scan_rvv10_gap_without_spin_orbit_coupling_eV": 1.04, "spin_orbit_coupling_included": false, "bare_ionisation_energy_eV": 7.04, "bare_electron_affinity_eV": 3.84}, "film": {"formula": "PbF2", "space_group": "Fm-3m", "lattice_lengths_A": [5.894, 5.894, 5.894], "face": "(110)", "cells_in_the_ending": 1, "outer_planes_before_relaxing": "PbF₂, PbF₂ at 2.1 Å", "on_the_relaxed_bare_face": "each element's outermost atom lies at a depth of 0.0 Å for Pb and 0.1 Å for F", "note": "The lattice lengths are the unstrained crystal's, and the bare levels the strained film's.", "hse06_gap_eV": 5.32, "r2scan_rvv10_gap_without_spin_orbit_coupling_eV": 4.88, "spin_orbit_coupling_included": true, "bare_ionisation_energy_eV": 7.07, "bare_electron_affinity_eV": 1.74}, "fit": "2 cells of PbF₂(110) on 1 of Co₃O₄(110), with [001] along [1-10], in 45.5 Å² and 166 atoms; the film is strained by −3.7% and −3.7% in the plane and +4.1% along its normal", "values": {"valence_offset_eV": -1.42, "conduction_offset_eV": 0.7, "work_of_separation_J_per_m2": 1.18, "shortest_distance_across_A": 1.91, "interface_dipole_eV": -1.39, "alignment": "straddling (type I), with the lower conduction edge in Co₃O₄ and the higher valence edge in Co₃O₄"}, "standard_errors": {}, "definitions": {"valence_offset_eV": "The film's valence edge less the substrate's.", "conduction_offset_eV": "The film's conduction edge less the substrate's.", "work_of_separation_J_per_m2": "The energy to part the interface into two relaxed slabs, with the film still strained.", "shortest_distance_across_A": "The shortest distance between an atom of the substrate and one of the film.", "interface_dipole_eV": "How far joining raises the film's levels against the substrate's, from where a common vacuum level puts them."}, "search": ["the learned potential PET-MAD, with D3's dispersion, relaxed 32 placings, and has a work of separation of 1.11 J/m² for this one", "Co₃O₄ ends, before relaxing and in one cell of its face, in CoO₂, Co₄O₄ at 1.6 Å, Co₂O₄ at 3.0 Å (the cut goes through a plane of Co₂O₄, and leaves it partly filled, with CoO₂)", "PbF₂ ends, before relaxing and in one cell of its face, in PbF₂, PbF₂ at 2.1 Å", "the potential has no spin, and was given Ni in place of Co", "in the search, magnetic Co₃O₄ kept its bulk's structure throughout"], "other_endings": [], "bonding": "shortest distance across 1.91 Å (F–Co, the film's atom first); contacts within 1.17 times their covalent radii and 0.7 Å of both atoms' shortest: F–Co 4.4 per nm² at 1.91 Å, Pb–Co 6.6 per nm² at 3.06–3.12 Å", "magnetism": ["bulk Co₃O₄ is antiferromagnetic, with 2.5 µB on Co, which came lowest from 2 collinear starts in VASP's r²SCAN before it was relaxed, by 16 meV for each magnetic atom; longer and non-collinear orders weren't tried, and the real crystal's may differ", "in our DFT code's spheres, which differ from VASP's, its magnetic atoms nearest the interface have 2.2 to 2.6 µB on Co, against 2.2 to 2.3 µB on Co at the bare face; inside the slab they have 2.3 µB on Co", "Co₃O₄'s cells are counted as magnetic ones, and its slab's moments needn't cancel", "with spins started as in the bulk, the joined cell has 6.0 µB, and its parts 4.0"], "moments_of_the_structures_atoms_bohr_magnetons": [0.51, 2.57, 0.15, 2.6, -2.31, -0.2, -0.2, 0.06, 0.22, 0.06, 0.22, -0.09, 0.08, 0.1, -0.01, 0.07, -0.05, 2.33, -2.32, 0.0, 0.0, -0.05, 0.05, -0.05, 0.05, -0.05, 0.05, 0.0, -0.0, 0.05, -0.05, 2.33, -2.33, 0.0, 0.0, -0.05, 0.05, -0.05, 0.05, -0.05, 0.05, 0.0, 0.0, 0.05, -0.05, 2.33, -2.33, 0.0, 0.0, -0.05, 0.05, -0.05, 0.05, -0.05, 0.05, 0.0, -0.0, 0.05, -0.05, 2.33, -2.33, -0.0, -0.0, -0.05, 0.05, -0.05, 0.05, -0.05, 0.05, -0.0, 0.0, 0.05, -0.05, 2.33, -2.33, 0.0, 0.0, -0.05, 0.05, -0.05, 0.05, -0.05, 0.05, 0.0, 0.0, 0.04, -0.05, 2.31, -2.31, -0.01, -0.01, -0.05, 0.04, -0.05, 0.04, -0.06, 0.08, -0.02, 0.01, 0.02, 0.01, 2.6, -2.23, 0.29, 0.43, -0.07, 0.15, -0.06, 0.15, 0.01, 0.03, 0.33, -0.0, -0.0, 0.0, 0.0, 0.0, 0.0, -0.0, 0.0, 0.0, 0.0, 0.0, 0.0, 0.0, -0.0, 0.0, 0.0, 0.0, 0.0, 0.0, 0.0, -0.0, 0.0, 0.01, 0.01, 0.03, 0.0, 0.0, 0.0, 0.0, 0.0, 0.0, 0.0, 0.0, -0.0, -0.0, 0.0, -0.0, -0.0, -0.0, -0.0, -0.0, -0.0, 0.0, -0.0, -0.0, -0.0, -0.0, 0.0, 0.0, -0.0, -0.0, -0.01, -0.0, -0.0], "structure": {"cell_A": [[5.674, 0.0, 0.0], [0.0, 8.024, 0.0], [0.0, 0.0, 56.0]], "symbols": "O Co O Co Co Co Co O O O O O O Co Co O O Co Co Co Co O O O O O O Co Co O O Co Co Co Co O O O O O O Co Co O O Co Co Co Co O O O O O O Co Co O O Co Co Co Co O O O O O O Co Co O O Co Co Co Co O O O O O O Co Co O O Co Co Co Co O O O O O O Co Co O O Co Co Co Co O O O O O Co O Pb F F Pb F F Pb F F Pb F F Pb F F Pb F F Pb F F Pb F F Pb F F Pb F F Pb F F Pb F F Pb F F Pb F F Pb F F Pb F F Pb F F Pb F F", "substrate_atoms": 112, "positions_from_the_learned_potential_A": [[0.0, 0.9, 7.24], [0.0, 7.02, 7.39], [0.0, 5.12, 7.54], [0.0, 2.01, 8.81], [2.84, 0.0, 8.81], [4.26, 5.01, 8.81], [1.42, 5.01, 8.81], [1.27, 6.92, 8.81], [1.56, 3.11, 8.81], [4.4, 6.92, 8.81], [4.11, 3.11, 8.81], [0.0, 5.12, 10.08], [2.84, 4.91, 10.08], [2.84, 3.01, 10.23], [0.0, 7.02, 10.23], [0.0, 0.9, 10.37], [2.84, 1.11, 10.37], [2.84, 6.02, 11.64], [0.0, 4.01, 11.64], [1.42, 1.0, 11.64], [4.26, 1.0, 11.64], [4.11, 2.91, 11.64], [4.4, 7.12, 11.64], [1.56, 2.91, 11.64], [1.27, 7.12, 11.64], [2.84, 1.11, 12.92], [0.0, 0.9, 12.92], [5.67, 7.02, 13.06], [2.84, 3.01, 13.06], [2.84, 4.91, 13.21], [0.0, 5.12, 13.21], [0.0, 2.01, 14.48], [2.84, 0.0, 14.48], [4.26, 5.01, 14.48], [1.42, 5.01, 14.48], [1.27, 6.92, 14.48], [1.56, 3.11, 14.48], [4.4, 6.92, 14.48], [4.11, 3.11, 14.48], [5.67, 5.12, 15.75], [2.84, 4.91, 15.75], [2.84, 3.01, 15.9], [5.67, 7.02, 15.9], [0.0, 0.9, 16.05], [2.84, 1.11, 16.05], [2.84, 6.02, 17.32], [5.67, 4.01, 17.32], [1.42, 1.0, 17.32], [4.26, 1.0, 17.32], [4.11, 2.91, 17.32], [4.4, 7.12, 17.32], [1.56, 2.91, 17.32], [1.27, 7.12, 17.32], [2.84, 1.11, 18.59], [5.67, 0.9, 18.59], [0.0, 7.02, 18.74], [2.84, 3.01, 18.74], [2.84, 4.91, 18.88], [5.67, 5.12, 18.88], [5.67, 2.01, 20.16], [2.84, 0.0, 20.16], [4.26, 5.01, 20.16], [1.42, 5.01, 20.16], [1.27, 6.92, 20.16], [1.56, 3.11, 20.16], [4.4, 6.92, 20.16], [4.11, 3.11, 20.16], [0.0, 5.12, 21.43], [2.84, 4.91, 21.43], [2.84, 3.01, 21.57], [0.0, 7.02, 21.57], [5.67, 0.9, 21.72], [2.84, 1.11, 21.72], [2.84, 6.02, 22.99], [0.0, 4.01, 22.99], [1.42, 1.0, 22.99], [4.26, 1.0, 22.99], [4.11, 2.91, 22.99], [4.4, 7.12, 22.99], [1.56, 2.91, 22.99], [1.27, 7.12, 22.99], [2.84, 1.11, 24.26], [0.0, 0.9, 24.26], [0.0, 7.02, 24.41], [2.84, 3.01, 24.41], [2.84, 4.91, 24.56], [0.0, 5.12, 24.56], [0.0, 2.01, 25.83], [2.84, 0.0, 25.83], [4.26, 5.01, 25.83], [1.42, 5.01, 25.83], [1.27, 6.92, 25.83], [1.56, 3.11, 25.83], [4.4, 6.92, 25.83], [4.11, 3.11, 25.83], [0.0, 5.12, 27.1], [2.84, 4.91, 27.1], [2.84, 3.01, 27.25], [0.0, 7.02, 27.25], [0.0, 0.9, 27.39], [2.84, 1.11, 27.39], [2.84, 6.02, 28.67], [0.0, 4.01, 28.67], [1.42, 1.0, 28.67], [4.26, 1.0, 28.67], [4.11, 2.91, 28.67], [4.4, 7.12, 28.67], [1.56, 2.91, 28.67], [1.27, 7.12, 28.67], [2.84, 1.11, 29.94], [2.84, 3.01, 30.08], [2.84, 4.91, 30.23], [5.63, 0.97, 48.76], [1.36, 2.98, 48.68], [4.22, 2.98, 48.68], [2.79, 2.98, 46.74], [4.31, 0.97, 46.77], [1.27, 4.99, 46.77], [5.62, 0.96, 44.45], [1.41, 2.96, 44.45], [4.17, 2.97, 44.45], [2.79, 2.98, 42.31], [4.26, 0.97, 42.31], [1.32, 0.97, 42.31], [5.63, 0.97, 40.14], [1.42, 2.98, 40.14], [4.16, 2.98, 40.14], [2.79, 2.98, 37.97], [4.26, 0.97, 37.97], [1.32, 0.97, 37.97], [5.62, 0.96, 35.8], [1.42, 2.98, 35.79], [4.16, 2.99, 35.8], [2.79, 3.0, 33.66], [4.29, 1.0, 33.57], [1.3, 1.0, 33.57], [5.64, 0.88, 31.51], [1.48, 2.95, 31.47], [4.16, 2.95, 31.49], [5.63, 4.98, 48.76], [1.36, 6.99, 48.68], [4.22, 6.99, 48.68], [2.79, 6.99, 46.74], [4.31, 4.98, 46.77], [1.27, 0.97, 46.77], [5.62, 4.97, 44.45], [1.41, 6.98, 44.45], [4.17, 6.98, 44.45], [2.79, 6.99, 42.31], [4.26, 4.98, 42.31], [1.32, 4.98, 42.31], [5.63, 4.98, 40.14], [1.42, 6.99, 40.14], [4.16, 6.99, 40.14], [2.79, 6.99, 37.97], [4.26, 4.98, 37.97], [1.32, 4.98, 37.97], [5.63, 5.0, 35.78], [1.4, 6.98, 35.82], [4.18, 6.99, 35.82], [2.79, 6.96, 33.57], [4.31, 4.95, 33.49], [1.27, 4.95, 33.51], [5.61, 5.12, 31.35], [1.3, 7.0, 31.71], [4.28, 7.02, 31.71]], "relaxed_positions_A": [[0.0, 0.9, 7.24], [0.0, 7.02, 7.39], [0.0, 5.12, 7.54], [0.0, 2.01, 8.81], [2.84, 0.0, 8.81], [4.26, 5.01, 8.81], [1.42, 5.01, 8.81], [1.27, 6.92, 8.81], [1.56, 3.11, 8.81], [4.4, 6.92, 8.81], [4.11, 3.11, 8.81], [0.0, 5.12, 10.08], [2.84, 4.91, 10.08], [2.84, 3.01, 10.23], [0.0, 7.02, 10.23], [0.0, 0.9, 10.37], [2.84, 1.11, 10.37], [2.84, 6.02, 11.64], [0.0, 4.01, 11.64], [1.42, 1.0, 11.64], [4.26, 1.0, 11.64], [4.11, 2.91, 11.64], [4.4, 7.12, 11.64], [1.56, 2.91, 11.64], [1.27, 7.12, 11.64], [2.84, 1.11, 12.92], [0.0, 0.9, 12.92], [5.67, 7.02, 13.06], [2.84, 3.01, 13.06], [2.84, 4.91, 13.21], [0.0, 5.12, 13.21], [0.0, 2.01, 14.48], [2.84, 0.0, 14.48], [4.26, 5.01, 14.48], [1.42, 5.01, 14.48], [1.27, 6.92, 14.48], [1.56, 3.11, 14.48], [4.4, 6.92, 14.48], [4.11, 3.11, 14.48], [5.67, 5.12, 15.75], [2.84, 4.91, 15.75], [2.84, 3.01, 15.9], [5.67, 7.02, 15.9], [0.0, 0.9, 16.05], [2.84, 1.11, 16.05], [2.84, 6.02, 17.32], [5.67, 4.01, 17.32], [1.42, 1.0, 17.32], [4.26, 1.0, 17.32], [4.11, 2.91, 17.32], [4.4, 7.12, 17.32], [1.56, 2.91, 17.32], [1.27, 7.12, 17.32], [2.84, 1.11, 18.59], [5.67, 0.9, 18.59], [0.0, 7.02, 18.74], [2.84, 3.01, 18.74], [2.84, 4.91, 18.88], [5.67, 5.12, 18.88], [5.67, 2.01, 20.16], [2.84, 0.0, 20.16], [4.26, 5.01, 20.16], [1.42, 5.01, 20.16], [1.27, 6.92, 20.16], [1.56, 3.11, 20.16], [4.4, 6.92, 20.16], [4.11, 3.11, 20.16], [0.0, 5.12, 21.43], [2.84, 4.91, 21.43], [2.84, 3.01, 21.57], [0.0, 7.02, 21.57], [5.67, 0.9, 21.72], [2.84, 1.11, 21.72], [2.84, 6.02, 22.99], [0.0, 4.01, 22.99], [1.42, 1.0, 22.99], [4.26, 1.0, 22.99], [4.11, 2.91, 22.99], [4.4, 7.12, 22.99], [1.56, 2.91, 22.99], [1.27, 7.12, 22.99], [2.84, 1.11, 24.26], [0.0, 0.9, 24.26], [0.0, 7.02, 24.41], [2.84, 3.01, 24.41], [2.84, 4.91, 24.56], [0.0, 5.12, 24.56], [0.0, 1.99, 25.83], [2.84, -0.03, 25.81], [4.25, 5.02, 25.83], [1.42, 5.02, 25.83], [1.27, 6.91, 25.81], [1.57, 3.13, 25.83], [4.41, 6.91, 25.82], [4.11, 3.12, 25.83], [0.0, 5.13, 27.09], [2.84, 4.94, 27.12], [2.84, 3.01, 27.23], [-0.0, 7.0, 27.27], [0.0, 0.87, 27.4], [2.83, 1.14, 27.29], [2.84, 6.04, 28.82], [-0.0, 3.83, 28.43], [1.44, 0.92, 28.62], [4.24, 0.92, 28.64], [4.1, 2.85, 28.66], [4.38, 7.09, 28.61], [1.57, 2.86, 28.66], [1.32, 7.1, 28.58], [2.83, 1.05, 29.9], [2.84, 2.94, 30.03], [2.89, 4.8, 30.07], [5.63, 0.91, 48.62], [1.36, 2.93, 48.55], [4.23, 2.93, 48.54], [2.79, 2.93, 46.61], [4.31, 0.92, 46.63], [1.27, 4.93, 46.63], [5.63, 0.91, 44.32], [1.41, 2.91, 44.31], [4.18, 2.92, 44.31], [2.79, 2.93, 42.17], [4.26, 0.92, 42.17], [1.32, 0.92, 42.17], [5.63, 0.92, 40.0], [1.42, 2.93, 40.0], [4.16, 2.93, 40.0], [2.79, 2.93, 37.83], [4.26, 0.92, 37.83], [1.32, 0.92, 37.83], [5.62, 0.91, 35.68], [1.42, 2.94, 35.69], [4.16, 2.94, 35.69], [2.79, 2.94, 33.54], [4.28, 0.93, 33.47], [1.31, 0.95, 33.47], [5.64, 0.82, 31.36], [1.49, 2.91, 31.38], [4.16, 2.89, 31.41], [5.63, 4.93, 48.62], [1.36, 6.94, 48.55], [4.23, 6.94, 48.54], [2.79, 6.94, 46.61], [4.31, 4.93, 46.63], [1.27, 0.92, 46.63], [5.63, 4.92, 44.32], [1.41, 6.93, 44.31], [4.18, 6.93, 44.31], [2.79, 6.94, 42.17], [4.26, 4.93, 42.17], [1.32, 4.93, 42.17], [5.63, 4.93, 40.0], [1.42, 6.94, 40.0], [4.16, 6.94, 40.0], [2.79, 6.94, 37.83], [4.26, 4.93, 37.83], [1.32, 4.93, 37.83], [5.63, 4.94, 35.66], [1.39, 6.93, 35.71], [4.19, 6.93, 35.7], [2.78, 6.91, 33.46], [4.35, 4.9, 33.34], [1.23, 4.89, 33.36], [5.59, 5.06, 31.27], [1.29, 6.91, 31.61], [4.29, 6.94, 31.61]], "largest_force_eV_per_A": 0.099}, "notes_on_the_results": {"warnings": ["Alone, the slab of Co₃O₄ has states deep in its gap, as a face that isn't fully reconstructed does. Its bare levels, the dipole and the work may therefore be far from a real surface's, and so may the line-up where the crystals hardly bond.", "In the slab of PbF₂, the elements' potentials have shifted from the bulk's by amounts that differ by 0.30 eV, and their mean places its edges.", "The comparison with measurements had no search of the whole zone, and took every spin–orbit shift from r²SCAN, so it doesn't test how the edges of PbF₂ are found here."]}, "run_times": ["structure search with the learned potential PET-MAD and D3 (166 atoms): 619 s on 16 vCPUs (Intel Xeon).", "r²SCAN+rVV10 potentials and edges of a bulk crystal in our DFT code, 2 runs (3 to 14 atoms): 5 to 15 s each on 16 vCPUs (AMD EPYC).", "HSE06 band edges of a bulk crystal in our DFT code, 2 runs (3 to 14 atoms): 6 to 31 s each on 16 vCPUs (AMD EPYC).", "r²SCAN+rVV10 relaxation of a slab in our DFT code, 6 runs (54 to 166 atoms): 93 to 3,756 s each on 16 vCPUs (AMD EPYC, Intel Xeon).", "r²SCAN+rVV10 single point of a slab in our DFT code (166 atoms): 2,077 s on 60 vCPUs (Intel Xeon).", "r²SCAN+rVV10 single point of a slab in our DFT code, 2 runs (54 to 112 atoms): 36 to 987 s each on 16 vCPUs (Intel Xeon).", "HSE06 band edges of Co₃O₄, at listed points and over the zone, in our DFT code (14 atoms): 63 s on 16 vCPUs (AMD EPYC).", "HSE06 band edges of PbF₂, at listed points and over the zone, in our DFT code (3 atoms): 8 s on 16 vCPUs (AMD EPYC).", "HSE06 band edges of PbF₂ over the zone, without and with spin–orbit coupling, each started from r²SCAN, in our DFT code (3 atoms): 28 s on 16 vCPUs (Intel Xeon)."]}